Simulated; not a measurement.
{"formula": "FrVN2", "space_group": "Fd-3m", "property": "effective masses", "method": {"name": "r²SCAN without spin–orbit coupling or phonons, as the bare bands' conductivity masses, averaged over each edge's carriers at 300 K", "program": "The DFT code and BoltzTraP2 26.3.1", "known_error": "In our tests against HSE06 with spin–orbit coupling, r²SCAN's mean masses were 8% off for the electrons of 12 semiconductors and 13% off for the holes of nine, which were mostly too light."}, "notes": ["The distance to the next band is the least at one k-point, among the states within 0.1 eV of the edge.", "The remaining notes are on the crystal's structure and ground state.", "Nearly all the compounds of Fr from which the hull is built are copies of like elements' compounds, so a missing competing phase is likelier than usual."], "structure": {"origin_choice": 2, "cell": {"a": 8.374}, "sites": [["Fr", "8a", 0.125, 0.125, 0.125], ["V", "8b", 0.375, 0.375, 0.375], ["N", "16d", 0.5, 0.5, 0.5]], "relaxed_in": "r²SCAN", "starting_structure": "a guess, made by putting other elements into another crystal's structure, with its cell estimated from like compounds, by learned potentials and a fit to DFT's volumes"}, "values": {"electron_mass_mₑ": 0.38, "electron_density_of_states_mass_mₑ": 0.7, "effective_density_of_conduction_states_at_300_K_per_cm3": 1.5e+19, "conduction_bottom_at": "Γ", "distance_to_the_next_conduction_band_eV": 0.0, "hole_mass_mₑ": 0.33, "hole_density_of_states_mass_mₑ": 2.9, "effective_density_of_valence_states_at_300_K_per_cm3": 1.2e+20, "valence_top_at": "L", "distance_to_the_next_valence_band_eV": 0.0}, "ground_state": {"method": "r²SCAN", "program": "dft", "energy_above_hull_meV_per_atom": 0, "magnetic_order": "none"}, "notes_on_the_results": {"notes": ["Two bands meet at the conduction bottom, to within 5 meV.", "The remaining notes are on the crystal's structure and ground state.", "At its size, the gap in r²SCAN is typically 20 to 40% too narrow, by our tests, and can be under half the real one."]}, "run_times": {"this_property": ["r²SCAN single point with band energies, 3 runs (8 atoms, 6×6×6 k-mesh): from 11 s (bands at 20 k-points) to 26 s (bands at 142 k-points) on 4 vCPUs (Intel Xeon), summing to 57 s.", "r²SCAN single point with band energies, 3 runs (8 atoms, 6×6×6 k-mesh): from 6 s (bands at 242 k-points) to 11 s (bands at 320 k-points) on 16 vCPUs, summing to 24 s.", "BoltzTraP2, band interpolation and Boltzmann transport (8 atoms, 5 bands, 453 irreducible k-points): 12 s on 4 vCPUs (Intel Xeon).", "Together these used 11 vCPU-minutes."]}}